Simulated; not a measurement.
{"property": "local vibrational modes of a defect", "host": "bixbyite Sc₂O₃", "formula": "Sc2O3", "defect": "Mg on a site of Sc paired with N on a site of O", "symbol": "Mg_Sc–N_O", "charge": "0", "space_group_of_the_host": "Ia-3", "series": ["Local modes of N on a site of O paired with another defect, in bixbyite Sc₂O₃", "Local modes of Mg_Sc–N_O in bixbyite Sc₂O₃, by charge", "Local modes of Mg_Sc–N_O(0) across hosts"], "method": "Every value is calculated by DFT, and not measured, in the plane-wave PAW program VASP 6.6.1, and is in the meta-GGA r²SCAN unless it's under another method's name. The cell has 80 sites, on the lattice of r²SCAN in our DFT code, with one mean-value k-point, a cutoff of 500 eV and the PAW files Mg, N_GW_new, O_GW_new and Sc_sv_GW. Each run began with a rough one in PBEsol. The form and spin that it starts from were the lowest at this charge in HSE06, in a search of many sites, shapes and spins in our DFT code, on an earlier build, in which this charge is stable for some Fermi levels. That leaves out states whose carrier spreads into the host's bands. Such a search misses a lower form in about 4% of cases. r²SCAN relaxed that start, and moved each light atom (N#2 and Mg#1) by ±0.02 Å along three axes. The other force constants began as the perfect supercell's in r²SCAN, with guessed springs for new bonds. Those that a local mode needs were then calculated, by further moves along it, until at least 95% of it lay along calculated moves. That analysis is by our own code. To compare methods, the screened hybrid HSE06 and the GGAs PBEsol and RPBE were each set to relax the defect in that cell, and to move it there along the highest of those modes, up to three (only the highest of a degenerate set), allowing for a small change in their shape. All keep that one lattice. Each method's own would change its values. There is no dispersion term, spin–orbit coupling, temperature or zero-point expansion of the lattice.", "lab_check": "For modes of heavier atoms, r²SCAN passed a check against 45 measured lines in semiconductors, with none in an oxide. It found no mode for one. Its harmonic values of the rest were 2.0% off on average and 9% at worst, and its changes between defects in one host were 8% off, with the right sign in 269 of the 270 that were over 3%. HSE06 was about 2% off, and PBEsol and RPBE 3 to 4% too low. Over both H and heavier atoms, 45 isotope shifts were 4.6% off. Most of the measured lines were read in abstracts, reviews and tables, and no mode in a gap of the host's bands was among them.", "known_error": "In 95 defects in oxides, nitrides and other crystals with wide gaps, a cell of about twice this size changed local modes by 0.5% on average and 2.6% at most, but for one that relaxed otherwise. A 2×2×2 k-mesh changed those of about 120 defects by 0.2% on average and 3% at most. Harder PAW files at 950 eV changed 115 defects' modes by 0.5% on average and 7% at most. Moving every atom changed three defects' by at most 0.2%. A mode near a band's edge can count as local in one cell and not in another, and one can be missed if it's weakly localised, above all in a gap, or if it lies mostly on a displaced neighbour. Under 1,000 cm⁻¹ HSE06's values, which come from its forces, are now and then rough. ", "definitions": "A local mode here lies outside the perfect crystal's phonon bands (over 1% above their top, or in a gap and 2.5% clear of them), and has at least 30% of its kinetic energy on the light atoms and their neighbours. The defect's other atoms may have modes of their own, which are given apart, and only where they were calculated and lie over 2% above the bands. The point group is that of the atoms within about 3 Å of the defect, to 0.05 Å. Modes that it makes degenerate are given as one, at their mean, since the cell's shape and its k-points can split them, and can lower the point group too. Wavenumbers are harmonic unless they're called anharmonic, and are for each element's commonest isotope. Whether a mode shows in infrared absorption or Raman scattering isn't calculated. A light atom's force constants and own wavenumbers are with every other atom held, along its three principal axes, and aren't lines of a spectrum. Its quartiles are those of the wavenumbers among which its kinetic energy along that axis is shared once all atoms move. Inside the host's bands these are rough, since they rest mostly on the perfect crystal's force constants, and are no sharp lines. A small v is a vacancy.", "notes": ["In the search this charge was stable over less than 0.15 eV of Fermi levels in HSE06 and not stable in r²SCAN, so it may not occur in equilibrium."], "structure_in_r²SCAN": {"shape": "One Mg lies on a 6-fold site of Sc, with 5 O at 1.97 to 2.14 Å. One N lies 0.74 Å from a 4-fold site of O, with 1 O at 1.56 Å and 3 Sc at 2.04 to 2.25 Å. Those two atoms are 3.05 Å apart. Of the host's other atoms, these have drawn apart: Sc–O from 2.16 to 2.89 Å.", "point_group": "C1", "atoms_Å": {"Mg#1": "0.000 0.000 0.000", "N#2": "-1.724 2.021 -1.490", "O#3": "-2.767 3.186 -1.484", "O#4": "1.452 -0.872 1.006", "Sc#5": "-2.171 2.517 0.433", "O#6": "1.298 1.074 -1.159", "O#7": "-0.784 1.363 1.397", "O#8": "-0.831 -1.092 -1.595", "O#9": "-1.253 -1.335 1.106", "Sc#10": "-2.242 0.118 -2.546", "Sc#11": "0.235 2.269 -2.561"}, "largest_force_left_eV/Å": 0.007}, "electrons_in_r²SCAN": {"net_spin_μB": 0, "least_gap_within_one_spin_at_the_k_point_eV": 3.33, "energies_of_other_net_spins_above_it_unrelaxed_eV": {"2 μB": 2.82}}, "top_of_the_host's_phonon_bands_in_r²SCAN": "703 cm⁻¹, from the force constants of a perfect cell of 160 sites. Those lack the long-range field of the longest longitudinal optical waves, which may lie higher, or in a gap. Without that field a gap among the optical bands can also close, and a mode in it then isn't listed.", "local_modes": [{"r²SCAN_wavenumber_cm⁻¹": 760, "degeneracy": 1, "lies": "8% above the host's phonon bands", "shares_of_its_kinetic_energy": {"N#2": 0.55, "O#3": 0.26, "Sc#5": 0.04}, "moves_for_a_longest_of_1": {"N#2": "0.54 -0.60 -0.58", "O#3": "-0.40 0.45 -0.21", "Sc#5": "0.00 0.00 0.16", "O#7": "0.06 -0.04 0.00", "O#9": "-0.01 -0.04 -0.06"}, "changes_of_bonds_with_those_moves": {"N#2–O#3": 1.42, "N#2–Sc#5": 0.97, "N#2–Sc#10": -0.69, "N#2–Sc#11": -0.72}, "direction_of_N#2's_move": "2° from a ⟨111⟩ direction", "isotopes_in_r²SCAN": [{"change": "¹⁵N in place of ¹⁴N at N#2", "wavenumber_cm⁻¹": 746, "shift_cm⁻¹": -13.4}, {"change": "¹⁸O in place of ¹⁶O at O#3", "wavenumber_cm⁻¹": 750, "shift_cm⁻¹": -9.9}], "by_method_cm⁻¹": {"r²SCAN": 760, "HSE06": 806, "PBEsol": 770, "RPBE": 754}, "methods'_range_as_%_of_their_mean": 6.8}], "light_atoms_in_r²SCAN": [{"atom": "N#2", "neighbours_Å": {"O#3": 1.563, "Sc#5": 2.035, "Sc#10": 2.238, "Sc#11": 2.246}, "principal_axes": [{"axis": "-0.48 0.51 0.72", "force_constant_eV/Å²": 21.4, "own_wavenumber_cm⁻¹": 645, "quartiles_cm⁻¹": [530, 760, 760]}, {"axis": "-0.39 0.61 -0.69", "force_constant_eV/Å²": 11.1, "own_wavenumber_cm⁻¹": 464, "quartiles_cm⁻¹": [220, 470, 590]}, {"axis": "0.79 0.61 0.09", "force_constant_eV/Å²": 6.79, "own_wavenumber_cm⁻¹": 363, "quartiles_cm⁻¹": [310, 340, 390]}]}, {"atom": "Mg#1", "neighbours_Å": {"O#4": 1.97, "O#6": 2.045, "O#7": 2.103, "O#8": 2.104, "O#9": 2.139}, "principal_axes": [{"axis": "-0.55 0.48 -0.69", "force_constant_eV/Å²": 12.4, "own_wavenumber_cm⁻¹": 374, "quartiles_cm⁻¹": [270, 350, 420]}, {"axis": "0.84 0.31 -0.45", "force_constant_eV/Å²": 10.1, "own_wavenumber_cm⁻¹": 338, "quartiles_cm⁻¹": [270, 320, 380]}, {"axis": "0.00 0.82 0.57", "force_constant_eV/Å²": 7.97, "own_wavenumber_cm⁻¹": 301, "quartiles_cm⁻¹": [250, 280, 310]}]}], "bonds_by_method_Å": {"N#2–O#3": {"r²SCAN": 1.563, "HSE06": 1.53, "PBEsol": 1.533, "RPBE": 1.561}, "mean from Mg#1 to O#4 and O#6": {"r²SCAN": 2.007, "HSE06": 2.012, "PBEsol": 2.021, "RPBE": 2.009}}, "host_crystal": {"primitive_cell_Å": ["4.9169 4.9169 4.9169", "4.9169 -4.9169 -4.9169", "-4.9169 4.9169 -4.9169"], "supercell_matrices": {"80 sites": [[1, 0, 1], [0, 1, 1], [-1, -1, 0]]}}, "run_times": ["r²SCAN relaxation, force constants and local modes, in VASP, in the small cell (80 atoms): 1,725 s on 16 vCPUs (AMD EPYC).", "HSE06 relaxation and displacements, in VASP, in the small cell (80 atoms): 2,848 s on 32 vCPUs (AMD EPYC).", "PBEsol relaxation and displacements, in VASP, in the small cell (80 atoms): 368 s on 16 vCPUs (Intel Xeon).", "RPBE relaxation and displacements, in VASP, in the small cell (80 atoms): 363 s on 16 vCPUs (Intel Xeon).", "r²SCAN single point at another spin, in VASP, in the small cell (80 atoms): 184 s on 16 vCPUs (AMD EPYC)."]}